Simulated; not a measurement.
{"formula": "Sr2Si2Se5", "space_group": "P2_1/c", "property": "effective masses", "method": {"name": "r²SCAN+rVV10 without spin–orbit coupling or phonons, as the bare bands' conductivity masses, averaged over each edge's carriers at 300 K", "program": "The DFT code and BoltzTraP2 26.3.1", "known_error": "In our tests against HSE06 with spin–orbit coupling, r²SCAN's mean masses were 8% off for the electrons of 12 semiconductors and 13% off for the holes of nine, which were mostly too light."}, "notes": ["A carrier's mass is the harmonic mean over directions.", "The distance to the next band is the least at one k-point, among the states within 0.1 eV of the edge.", "Coordinates of k are in the reciprocal axes of the conventional cell.", "The remaining notes are on the crystal's structure and ground state.", "The gap in r²SCAN+rVV10 is typically 20 to 30% too narrow, by our tests."], "values": {"electron_mass_mₑ": 1.2, "electron_masses_by_direction_mₑ": {"at 23° from the normal to the bc plane": 0.93, "along b": 0.96, "at 3° from [10−1]": 2.5}, "electron_density_of_states_mass_mₑ": 2.1, "effective_density_of_conduction_states_at_300_K_per_cm3": 7.7e+19, "conduction_bottom_at": "near k = (0.33, 0, −0.33)", "distance_to_the_next_conduction_band_eV": 0.0, "hole_mass_mₑ": 1.4, "hole_masses_by_direction_mₑ": {"at 4° from [10−1]": 0.67, "at 22° from [101]": 1.7, "along b": 9.4}, "hole_density_of_states_mass_mₑ": 2.0, "effective_density_of_valence_states_at_300_K_per_cm3": 7.2e+19, "valence_top_at": "zone-boundary point k = (0.5, 0, 0)", "distance_to_the_next_valence_band_eV": 0.0}, "structure": {"cell": {"a": 8.367, "b": 12.18, "c": 12.033, "beta": 130.97}, "sites": [["Sr", "4e", 0.0165, 0.1614, 0.4681], ["Sr", "4e", 0.4546, 0.6987, 0.521], ["Si", "4e", 0.161, 0.0507, 0.1583], ["Si", "4e", 0.49, 0.0174, 0.6911], ["Se", "4e", 0.0735, 0.2001, 0.2193], ["Se", "4e", 0.0937, 0.0845, 0.9386], ["Se", "4e", 0.2602, 0.5557, 0.9646], ["Se", "4e", 0.3311, 0.5086, 0.2872], ["Se", "4e", 0.4732, 0.7055, 0.7935]], "relaxed_in": "r²SCAN+rVV10", "starting_structure": "a guess, made by putting other elements into another crystal's structure, and relaxing or resizing it with learned potentials"}, "ground_state": {"method": "r²SCAN+rVV10", "program": "dft", "energy_above_hull_meV_per_atom": 0, "magnetic_order": "none"}, "run_times": {"this_property": ["r²SCAN+rVV10 single point with band energies, 7 runs (36 atoms, 12 k-points): from 9 s (bands at 1 k-point) to 2.9 min (bands at 257 k-points) on 16 vCPUs (AMD EPYC), summing to 11 min.", "BoltzTraP2, band interpolation and Boltzmann transport (36 atoms, 9 bands, 670 irreducible k-points): 11 s on 4 vCPUs (Intel Xeon).", "Together these used 3.1 vCPU-hours."]}}